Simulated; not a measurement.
{"formula": "Sr6GeO8", "space_group": "Fm-3m", "property": "surface energy and band edges", "of": {"face": "(4 1 0)", "terminations": ["Sr2O2 (out of Sr4O2), with half a plane of O at 0.12 Å, 2 Sr (out of Sr2GeO2) at 0.61 Å, half a plane of O at 1.10 Å, Sr2O2 (out of Sr4O2) at 1.21 Å, half a plane of O at 1.33 Å and Sr2GeO2 at 1.82 Å beneath it as cut", "half a plane of O, with 2 Sr (out of Sr4O2) at 0.12 Å, half a plane of O at 0.25 Å, GeO2 (out of Sr2GeO2) at 0.73 Å, half a plane of O at 1.21 Å, 2 Sr (out of Sr4O2) at 1.34 Å and 2 O at 1.46 Å beneath it as cut"]}, "method": {"name": "r²SCAN on a slab", "program": "dft"}, "notes": ["The cut isn't flat, but goes round some atoms.", "The cut breaks 14.5 Sr–O (2.50 to 2.56 Å) and 2.4 Ge–O (2.00 Å) bonds per nm², for the two new faces together.", "The slab's two sides differ, so its energy and stress are their means, and any pair of numbers is in the order of the terminations.", "The slab is bare and stoichiometric. A learned potential (PET-OMat) chose its cut.", "The remaining notes are on the crystal's structure and ground state.", "The gap in r²SCAN is typically 20 to 30% too narrow, by our tests."], "caution": "Some of these results are doubtful; see the notes after them.", "structure": {"cell": {"a": 10.017}, "sites": [["Sr", "24d", 0, 0.25, 0.25], ["Ge", "4a", 0, 0, 0], ["O", "8c", 0.25, 0.25, 0.25], ["O", "24e", 0.1994, 0, 0]], "relaxed_in": "r²SCAN", "starting_structure": "a guess, made by putting other elements into a structure that a learned potential had relaxed, and scaling its cell", "slab": {"atoms": 210, "thickness_A": 17.0, "surface_cell": {"a": 10.02, "b": 21.25, "gamma": 103.6}}}, "values": {"mean_surface_energy_J_per_m2": null, "ionisation_energy_eV": null, "electron_affinity_eV": null}, "ground_state": {"method": "r²SCAN", "program": "dft", "energy_above_hull_meV_per_atom": 143, "magnetic_order": "none"}, "notes_on_the_results": {"notes": ["As cut, the slab has an electric field inside, from a polar cut or from charge that passes between its sides, and it wasn't relaxed. Another termination of this face needn't have one. Such a field tilts a slab's levels, and makes its energy depend on its thickness. So its figures are unreliable, and none is given as a value."], "on_the_method": {"known_error": "None applies, since it gives no value."}}, "run_times": {"this_property": ["The learned potential PET-OMat, first guess at the structure, which DFT may not use (15 atoms): 8 s on 4 vCPUs (AMD EPYC).", "The learned potential PET-OMat, screening and relaxations of candidate slabs, 3 runs: from 7 s (at most 128 atoms) to 4.0 min (at most 128 atoms, 8 faces) on 16 vCPUs, summing to 6.5 min.", "r²SCAN single point, 5 runs: from 17 s (60 atoms, 9 k-points, cell with vacuum) to 2.4 min (210 atoms, 2 k-points, cell with vacuum) on 16 vCPUs (AMD EPYC), summing to 6.1 min.", "r²SCAN single point, 4 runs: from 10 s (15 atoms, 45 k-points) to 35 s (45 atoms, 9 k-points, cell with vacuum) on 4 vCPUs (AMD EPYC), summing to 88 s.", "r²SCAN single point, 2 runs (210 atoms, 18 k-points, cell with vacuum): 12 to 13 min each on 32 vCPUs (AMD EPYC).", "r²SCAN relaxation in a fixed cell, 2 runs (9 k-points, cell with vacuum): 22 s (60 atoms, 5 steps) and 24 s (45 atoms, 6 steps) on 16 vCPUs (AMD EPYC).", "r²SCAN single point with band energies (60 atoms, 9 k-points, bands at 10 k-points, cell with vacuum): 26 s on 16 vCPUs (AMD EPYC).", "r²SCAN single point with band energies, 2 runs (15 atoms, bands at 1 k-point): 5 s (3×3×3 k-mesh) and 7 s (4×4×4 k-mesh) on 4 vCPUs (AMD EPYC).", "HSE06 single point (15 atoms, 4×4×4 k-mesh): 15 s on 16 vCPUs (AMD EPYC).", "HSE06 single point (45 atoms, 4 k-points, cell with vacuum): 34 s on 16 vCPUs (AMD EPYC).", "Together these used 17 vCPU-hours.", "These runs were for 3 cuts of its faces together."]}}